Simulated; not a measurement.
{"material": "Pnma Ca₂SiO₄(010) on C2/c Ta₂O₅(100)", "family": "junctions of semiconductors and insulators", "design": {"substrate": "Ta2O5", "film": "Ca2SiO4", "fit": 1}, "method": "One abrupt interface between two stoichiometric slabs in vacuum, at 0 K, with the film strained to the substrate. Indices are on the axes of each space group's standard setting. Each crystal was relaxed beforehand in r²SCAN+rVV10 in VASP. The learned potential PET-MAD ranked its faces and endings, and with D3 chose the arrangement, and but for magnetic metals and some other magnets set the film's thinning and inner displacements and each slab's far face, which DFT holds as they are. r²SCAN+rVV10 in our DFT code (PAW, 480 eV, dipole correction) relaxed up to 6 Å on each side of the interface, and the same atoms of each slab alone, for up to three pairs of endings. The values are those of the pair with the highest work of separation less the cost of its two cuts, which is the potential's less what the bare slabs gain in DFT. Band edges are those of the unstrained bulk crystals in HSE06, plus any spin–orbit shift from r²SCAN in VASP, lined up by the atoms' potentials in each slab's middle, and followed to the interface along any field there.", "check_against_measurements": {"summary": "The valence offsets were compared with published measurements on 103 pairs, whatever face was measured, and the conduction offsets on 40, many of them derived from measured gaps. They were 0.91 and 0.93 eV off (root mean square). Half of the valence offsets were within 0.38 eV, but 19 missed by over 1 eV, and the worst by 3.9 eV. Sorted afterwards, those with a face that is said to be made neutral by a partly filled plane, or with a warning of a field, did no better than predicting no change, and those with a gap of over 6 eV were about 1.2 eV off. The work and the dipole are unchecked. About a fifth of the library was added after this comparison: most of its magnets, ordered alloys and semimetals, every crystal of over 24 atoms, and those with Pr, Nd or a noble gas.", "properties": {"valence offset": {"bar": "missed, with a mean error in a change of 0.92 eV, against a bar of 0.35 and 1.76 for predicting no change", "least_change_taken_as_resolved": "0.95 eV"}, "conduction offset": {"bar": "missed, with a mean error in a change of 0.70 eV, against a bar of 0.35 and 1.42 for predicting no change", "least_change_taken_as_resolved": "0.95 eV"}}}, "known_limit": "Our DFT code often warns that a k-mesh, which is shifted off Γ, lacks the crystal's symmetry. For 107 bulk crystals with that warning, the HSE06 gaps were within 0.1 eV of VASP's. Its effect on the slabs is untested.", "warnings": ["This is the B form of Ta₂O₅, which is made under pressure, and not the form of usual films.", "Only those faces of Ca₂SiO₄ that have small cells were tried, so it may have one of lower energy.", "Nothing tests how far the two crystals would react in time, or whether this interface could be grown. Other faces, endings or oxygen contents can give very different values."], "caution": "Some of these results are doubtful; see the notes after them.", "substrate": {"formula": "Ta2O5", "space_group": "C2/c", "lattice_lengths_A": [12.798, 4.838, 5.511], "face": "(100)", "cells_in_the_ending": 1, "outer_planes_before_relaxing": "O₂, Ta₂ at 0.8 Å, O₂ at 1.2 Å, O₂ at 2.5 Å", "on_the_relaxed_bare_face": "each element's outermost atom lies at a depth of 0.0 Å for O and 0.8 Å for Ta", "hse06_gap_eV": 4.69, "r2scan_rvv10_gap_without_spin_orbit_coupling_eV": 3.68, "spin_orbit_coupling_included": true, "bare_ionisation_energy_eV": 8.86, "bare_electron_affinity_eV": 4.17}, "film": {"formula": "Ca2SiO4", "space_group": "Pnma", "lattice_lengths_A": [11.174, 6.745, 5.072], "face": "(010)", "cells_in_the_ending": 1, "outer_planes_before_relaxing": "Ca, O₂ at 0.4 Å, Ca₂Si₂O₄ at 1.7 Å (the cut goes through a plane of Ca₂, and leaves it partly filled, with Ca)", "on_the_relaxed_bare_face": "each element's outermost atom lies at a depth of 0.0 Å for Ca, 0.0 Å for O and 1.4 Å for Si", "note": "The lattice lengths are the unstrained crystal's, and the bare levels the strained film's.", "hse06_gap_eV": 5.93, "r2scan_rvv10_gap_without_spin_orbit_coupling_eV": 4.7, "spin_orbit_coupling_included": false, "bare_ionisation_energy_eV": 6.35, "bare_electron_affinity_eV": 0.42}, "fit": "1 cell of Ca₂SiO₄(010) on 2 of Ta₂O₅(100), with [001] along [010], in 53.3 Å² and 168 atoms; the film is strained by −1.4% and −4.6% in the plane and +2.9% along its normal", "values": {"valence_offset_eV": 0.52, "conduction_offset_eV": 1.76, "work_of_separation_J_per_m2": 1.58, "shortest_distance_across_A": 2.03, "interface_dipole_eV": -1.99, "alignment": "staggered (type II), with the lower conduction edge in Ta₂O₅ and the higher valence edge in Ca₂SiO₄"}, "standard_errors": {}, "definitions": {"valence_offset_eV": "The film's valence edge less the substrate's.", "conduction_offset_eV": "The film's conduction edge less the substrate's.", "work_of_separation_J_per_m2": "The energy to part the interface into two relaxed slabs, with the film still strained.", "shortest_distance_across_A": "The shortest distance between an atom of the substrate and one of the film.", "interface_dipole_eV": "How far joining raises the film's levels against the substrate's, from where a common vacuum level puts them."}, "search": ["the learned potential PET-MAD, with D3's dispersion, relaxed 32 placings, and has a work of separation of 1.59 J/m² for this one", "Ta₂O₅ ends, before relaxing and in one cell of its face, in O₂, Ta₂ at 0.8 Å, O₂ at 1.2 Å, O₂ at 2.5 Å", "Ca₂SiO₄ ends, before relaxing and in one cell of its face, in Ca, O₂ at 0.4 Å, Ca₂Si₂O₄ at 1.7 Å (the cut goes through a plane of Ca₂, and leaves it partly filled, with Ca)"], "other_endings": [], "bonding": "shortest distance across 2.03 Å (O–Ta, the film's atom first); contacts within 1.17 times their covalent radii and 0.7 Å of both atoms' shortest: O–Ta 3.8 per nm² at 2.03–2.12 Å, Ca–O 9.4 per nm² at 2.19–2.55 Å", "structure": {"cell_A": [[4.838, 0.0, 0.0], [0.0, 11.022, 0.0], [0.0, 0.0, 53.76]], "symbols": "O O Ta Ta O O O O O O Ta Ta O O O O Ta Ta O O O O O O Ta Ta O O O O Ta Ta O O O O O O Ta Ta O O O O Ta Ta O O O O O O Ta Ta O O O O Ta Ta O O O O O O Ta Ta O O O O Ta Ta O O O O O O Ta Ta O O Ca O O Ca Ca Si Si O O O O O O Ca Ca O O Ca Ca Si Si O O O O O O Ca Ca O O Ca Ca Si Si O O O O O O Ca Ca O O Ca Ca Si Si O O O O O O Ca Ca O O Ca Ca Si Si O O O O O O Ca Ca O O Ca Ca Si Si O O O O O O Ca", "substrate_atoms": 84, "positions_from_the_learned_potential_A": [[0.14, 5.14, 7.43], [4.69, 2.39, 7.43], [1.07, 3.65, 8.24], [3.75, 0.89, 8.24], [2.27, 2.12, 8.25], [2.56, 4.88, 8.24], [4.34, 0.99, 10.03], [0.49, 3.74, 10.04], [2.7, 2.86, 11.37], [2.14, 0.11, 11.37], [3.64, 1.34, 11.77], [1.2, 4.09, 11.77], [4.49, 5.05, 12.58], [0.35, 2.29, 12.58], [2.77, 1.22, 13.69], [2.07, 3.98, 13.69], [3.61, 4.94, 14.5], [1.23, 2.19, 14.5], [4.56, 3.41, 14.89], [0.27, 0.66, 14.89], [1.96, 2.55, 16.23], [2.88, 5.3, 16.23], [0.27, 4.44, 17.58], [4.56, 1.68, 17.58], [1.23, 2.91, 17.96], [3.61, 0.15, 17.96], [2.07, 1.12, 18.78], [2.77, 3.88, 18.78], [0.34, 2.8, 19.9], [4.49, 0.04, 19.91], [1.21, 0.99, 20.66], [3.65, 3.76, 20.75], [2.13, 4.99, 21.11], [2.68, 2.24, 21.1], [4.29, 4.04, 22.51], [0.42, 1.33, 22.41], [2.6, 0.26, 24.06], [2.29, 2.92, 23.98], [3.64, 4.15, 24.34], [1.05, 1.46, 24.15], [4.77, 2.74, 25.15], [0.24, 5.56, 24.77], [0.14, 10.65, 7.43], [4.69, 7.9, 7.43], [1.07, 9.16, 8.24], [3.75, 6.4, 8.24], [2.27, 7.63, 8.25], [2.56, 10.39, 8.24], [4.34, 6.5, 10.03], [0.49, 9.25, 10.04], [2.7, 8.37, 11.37], [2.14, 5.62, 11.37], [3.64, 6.85, 11.77], [1.2, 9.61, 11.77], [4.49, 10.56, 12.58], [0.35, 7.8, 12.58], [2.77, 6.73, 13.69], [2.07, 9.49, 13.69], [3.61, 10.45, 14.5], [1.23, 7.7, 14.5], [4.56, 8.93, 14.89], [0.27, 6.17, 14.89], [1.96, 8.06, 16.23], [2.88, 10.81, 16.23], [0.27, 9.95, 17.58], [4.56, 7.19, 17.58], [1.23, 8.42, 17.96], [3.61, 5.66, 17.96], [2.07, 6.63, 18.78], [2.77, 9.39, 18.78], [0.33, 8.32, 19.88], [4.48, 5.54, 19.88], [1.22, 6.51, 20.6], [3.68, 9.27, 20.8], [2.14, 10.5, 21.1], [2.67, 7.76, 21.13], [4.3, 9.62, 22.54], [0.35, 6.96, 22.26], [2.65, 5.78, 23.94], [2.61, 8.27, 24.2], [3.71, 9.82, 24.45], [1.17, 6.99, 23.91], [0.26, 8.23, 25.08], [0.26, 11.0, 25.04], [1.35, 0.24, 46.33], [1.12, 8.9, 45.82], [0.11, 2.28, 46.3], [1.46, 3.92, 44.95], [3.96, 9.23, 44.5], [4.21, 1.81, 44.95], [1.36, 7.51, 44.9], [0.73, 6.02, 45.19], [4.77, 0.28, 44.71], [2.58, 1.72, 45.02], [2.94, 7.33, 44.75], [4.78, 2.69, 43.68], [0.62, 7.95, 43.46], [4.07, 6.11, 43.35], [1.5, 0.9, 43.1], [2.89, 10.04, 42.71], [2.44, 4.37, 42.79], [1.46, 8.62, 41.44], [4.04, 3.2, 41.4], [3.58, 10.74, 41.41], [1.9, 5.19, 41.47], [2.59, 6.67, 41.5], [2.96, 1.24, 41.4], [0.35, 10.8, 41.45], [0.29, 5.25, 41.44], [2.5, 4.46, 40.12], [2.98, 9.97, 40.11], [1.53, 0.77, 39.7], [3.95, 6.28, 39.71], [0.56, 8.09, 39.3], [0.08, 2.58, 39.3], [1.63, 3.88, 37.97], [3.85, 9.39, 37.97], [4.3, 1.85, 37.97], [1.18, 7.36, 37.97], [0.54, 5.85, 37.97], [0.1, 0.34, 37.97], [2.69, 1.78, 37.97], [2.79, 7.29, 37.97], [0.08, 2.58, 36.64], [0.56, 8.09, 36.64], [3.95, 6.28, 36.24], [1.53, 0.76, 36.23], [2.98, 9.97, 35.83], [2.5, 4.46, 35.83], [1.43, 8.68, 34.5], [4.04, 3.16, 34.5], [3.6, 10.7, 34.5], [1.88, 5.19, 34.5], [2.52, 6.71, 34.5], [2.96, 1.2, 34.5], [0.37, 10.77, 34.5], [0.27, 5.26, 34.5], [2.5, 4.46, 33.17], [2.98, 9.97, 33.17], [1.53, 0.77, 32.76], [3.95, 6.28, 32.76], [0.56, 8.09, 32.36], [0.08, 2.58, 32.36], [1.63, 3.85, 31.04], [3.84, 9.4, 30.99], [4.3, 1.84, 31.04], [1.16, 7.34, 31.04], [0.54, 5.81, 31.06], [0.11, 0.34, 31.02], [2.69, 1.79, 31.05], [2.77, 7.26, 31.02], [0.05, 2.63, 29.73], [0.5, 8.04, 29.73], [3.96, 6.16, 29.31], [1.54, 0.88, 29.22], [2.87, 10.01, 28.95], [2.51, 4.35, 28.84], [1.37, 8.8, 27.74], [4.09, 3.06, 27.57], [3.59, 10.71, 27.64], [1.88, 5.15, 27.56], [2.38, 6.72, 27.69], [2.96, 1.16, 27.46], [0.32, 10.71, 27.84], [0.28, 5.18, 27.55], [2.72, 4.53, 26.25], [3.17, 9.64, 26.41], [3.68, 6.81, 25.95]], "relaxed_positions_A": [[0.14, 5.14, 7.43], [4.69, 2.39, 7.43], [1.07, 3.65, 8.24], [3.75, 0.89, 8.24], [2.27, 2.12, 8.25], [2.56, 4.88, 8.24], [4.34, 0.99, 10.03], [0.49, 3.74, 10.04], [2.7, 2.86, 11.37], [2.14, 0.11, 11.37], [3.64, 1.34, 11.77], [1.2, 4.09, 11.77], [4.49, 5.05, 12.58], [0.35, 2.29, 12.58], [2.77, 1.22, 13.69], [2.07, 3.98, 13.69], [3.61, 4.94, 14.5], [1.23, 2.19, 14.5], [4.56, 3.41, 14.89], [0.27, 0.66, 14.89], [1.96, 2.55, 16.23], [2.88, 5.3, 16.23], [0.27, 4.44, 17.58], [4.56, 1.68, 17.58], [1.23, 2.91, 17.96], [3.61, 0.15, 17.96], [2.07, 1.12, 18.78], [2.77, 3.88, 18.78], [0.34, 2.81, 19.9], [4.49, 0.05, 19.9], [1.21, 1.01, 20.67], [3.66, 3.77, 20.76], [2.13, 5.0, 21.1], [2.68, 2.25, 21.1], [4.3, 4.05, 22.52], [0.41, 1.34, 22.42], [2.59, 0.24, 24.06], [2.3, 2.91, 23.97], [3.64, 4.16, 24.36], [1.06, 1.46, 24.15], [4.78, 2.75, 25.15], [0.24, 5.56, 24.76], [0.14, 10.65, 7.43], [4.69, 7.9, 7.43], [1.07, 9.16, 8.24], [3.75, 6.4, 8.24], [2.27, 7.63, 8.25], [2.56, 10.39, 8.24], [4.34, 6.5, 10.03], [0.49, 9.25, 10.04], [2.7, 8.37, 11.37], [2.14, 5.62, 11.37], [3.64, 6.85, 11.77], [1.2, 9.61, 11.77], [4.49, 10.56, 12.58], [0.35, 7.8, 12.58], [2.77, 6.73, 13.69], [2.07, 9.49, 13.69], [3.61, 10.45, 14.5], [1.23, 7.7, 14.5], [4.56, 8.93, 14.89], [0.27, 6.17, 14.89], [1.96, 8.06, 16.23], [2.88, 10.81, 16.23], [0.27, 9.95, 17.58], [4.56, 7.19, 17.58], [1.23, 8.42, 17.96], [3.61, 5.66, 17.96], [2.07, 6.63, 18.78], [2.77, 9.39, 18.78], [0.34, 8.33, 19.88], [4.48, 5.55, 19.88], [1.22, 6.52, 20.61], [3.69, 9.29, 20.8], [2.15, 10.51, 21.1], [2.67, 7.77, 21.13], [4.32, 9.61, 22.54], [0.34, 6.96, 22.25], [2.64, 5.77, 23.93], [2.61, 8.27, 24.19], [3.72, 9.82, 24.46], [1.18, 6.99, 23.91], [0.27, 8.23, 25.08], [0.26, 11.01, 25.04], [1.34, 0.23, 46.33], [1.12, 8.89, 45.83], [0.11, 2.27, 46.31], [1.46, 3.91, 44.95], [3.95, 9.23, 44.51], [4.2, 1.8, 44.95], [1.36, 7.5, 44.9], [0.73, 6.01, 45.19], [4.76, 0.27, 44.71], [2.58, 1.71, 45.02], [2.94, 7.32, 44.75], [4.78, 2.68, 43.69], [0.61, 7.94, 43.46], [4.06, 6.1, 43.35], [1.5, 0.89, 43.1], [2.88, 10.03, 42.71], [2.43, 4.36, 42.79], [1.45, 8.61, 41.44], [4.04, 3.19, 41.4], [3.58, 10.73, 41.42], [1.9, 5.18, 41.47], [2.59, 6.66, 41.5], [2.96, 1.23, 41.4], [0.35, 10.79, 41.45], [0.29, 5.24, 41.44], [2.5, 4.45, 40.12], [2.97, 9.96, 40.12], [1.53, 0.76, 39.71], [3.94, 6.27, 39.71], [0.56, 8.08, 39.3], [0.08, 2.57, 39.3], [1.62, 3.87, 37.97], [3.85, 9.38, 37.97], [4.3, 1.84, 37.97], [1.18, 7.35, 37.97], [0.53, 5.84, 37.97], [0.1, 0.33, 37.97], [2.69, 1.77, 37.97], [2.79, 7.28, 37.97], [0.08, 2.57, 36.64], [0.56, 8.08, 36.64], [3.94, 6.27, 36.24], [1.53, 0.75, 36.24], [2.98, 9.96, 35.83], [2.5, 4.45, 35.83], [1.43, 8.67, 34.5], [4.04, 3.15, 34.5], [3.59, 10.69, 34.5], [1.88, 5.18, 34.5], [2.52, 6.7, 34.5], [2.95, 1.19, 34.5], [0.37, 10.76, 34.5], [0.27, 5.25, 34.5], [2.5, 4.45, 33.18], [2.97, 9.96, 33.17], [1.53, 0.76, 32.77], [3.94, 6.27, 32.77], [0.56, 8.08, 32.36], [0.08, 2.57, 32.36], [1.62, 3.84, 31.07], [3.84, 9.39, 31.02], [4.29, 1.83, 31.04], [1.16, 7.32, 31.04], [0.53, 5.8, 31.05], [0.11, 0.33, 31.01], [2.68, 1.77, 31.05], [2.77, 7.25, 31.01], [0.05, 2.63, 29.73], [0.49, 8.03, 29.73], [3.96, 6.15, 29.32], [1.54, 0.88, 29.22], [2.87, 10.01, 28.95], [2.5, 4.35, 28.83], [1.37, 8.79, 27.76], [4.09, 3.06, 27.59], [3.59, 10.71, 27.64], [1.88, 5.15, 27.56], [2.38, 6.71, 27.68], [2.95, 1.16, 27.44], [0.33, 10.72, 27.82], [0.28, 5.19, 27.54], [2.72, 4.52, 26.24], [3.17, 9.64, 26.4], [3.69, 6.82, 25.96]], "largest_force_eV_per_A": 0.048}, "notes_on_the_results": {"warnings": ["Ca₂SiO₄'s bare levels, and so the dipole, are those of its partly filled plane, and may be far from a real surface's. So may the line-up, where the crystals hardly bond."]}, "run_times": ["structure search with the learned potential PET-MAD and D3 (168 atoms): 484 s on 16 vCPUs (AMD EPYC).", "r²SCAN+rVV10 potentials and edges of a bulk crystal in our DFT code, 2 runs (14 to 28 atoms): 9 to 15 s each on 16 vCPUs (AMD EPYC, Intel Xeon).", "HSE06 band edges of a bulk crystal in our DFT code (14 atoms): 10 s on 16 vCPUs (AMD EPYC).", "HSE06 band edges of a bulk crystal in our DFT code (28 atoms): 21 s on 60 vCPUs (AMD EPYC).", "r²SCAN+rVV10 relaxation of a slab in our DFT code, 3 runs (84 to 168 atoms): 94 to 562 s each on 16 vCPUs (Intel Xeon).", "r²SCAN+rVV10 single point of a slab in our DFT code, 3 runs (84 to 168 atoms): 63 to 403 s each on 16 vCPUs (Intel Xeon)."]}